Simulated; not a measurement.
{"property": "binding of a point defect to a dislocation", "host": "Mo", "host_structure": "bcc", "dislocation": "1/2⟨111⟩ screw dislocation", "burgers_vector": "1/2⟨111⟩, 2.71 Å long", "line": "⟨111⟩", "defect": "Ga in place of Mo", "series": ["Substitutes for Mo, and its vacancy, at the 1/2⟨111⟩ screw dislocation in Mo, by defect", "Ga in place of Mo at the dislocations of Mo, by dislocation", "Substitutional Ga at the 1/2⟨111⟩ screw dislocation in bcc elements, by host"], "definition": "The defect's energy in the perfect crystal less that at its best place found at the core, each over the same cell without it, so that a positive value means attraction. The defect is defined by the atoms added and removed, and may take any shape.", "cell": "A periodic cell of 693 atoms, 8.1 Å long along the line, has two straight dislocations of opposite sign. Each lies 24 Å from the nearest other, and the cell was strained to cancel its mean normal stresses across the line, which leaves shear stresses of up to 0.2 GPa. One dislocation takes the defect.", "method": "Plane-wave PAW DFT in our DFT code, at 0 K, with no vibrations or spin–orbit coupling. Every run has a cutoff of 330 eV (the middle of its fade, and below the program's default for many elements) and Gaussian smearing of 0.25 eV. PBEsol relaxed the structures, at its own lattice. The values in r²SCAN and RPBE are single points on those, scaled to each one's own volume. Each supercell's energy follows our DFT code's search for lower electronic states, magnetic ones included. The reference is a perfect supercell of 216 atoms with the same length along the line. Forces are under 0.02 eV/Å, with the atoms over 11 Å across the line from the defect held, on a 1×1×2 k-mesh that is shifted by a quarter step. Half-shifted meshes of 2×2×6 and 3×3×8 in the two cells, run from the same moments with no new search, change PBEsol's binding by +0.13 eV, which is added to each method's value. They also decide between places within 0.08 eV.", "search": "At the core the learned potential PET-MAD made 23 relaxations, from unlike sites and from random leaps. DFT relaxed 5 structures: the lowest of those and some sites picked for their strain or bonding. The perfect crystal was searched likewise, with 1 in DFT.", "known_errors": "This kind of calculation narrowly missed its check against measurements. r²SCAN gave 9 of 13 bindings within a factor of 1.5 (median error 18%), while H in Al, N in Fe, O in Ta and Ag in Al were 36 to 70% too weak. Differences between like cases had 13 of 16 signs right, but a median error of 53%, where 50% was allowed. That covers only the hosts Al, Fe, Ni, Cu, Ag, Ta and W. In a test with embedded-atom potentials, this cell bound a vacancy 0% more strongly in W and 6% more strongly in Fe than a cell over twice as wide. In 5 DFT repeats, a line at least half as long again changed the binding by 0.015 eV (3%) on average. In 11 random cases, a search twice as wide and from another seed changed none by over 0.03 eV (3%). On nine bindings in Al, Cu, Mo and W, eight of them in smaller cells, r²SCAN in VASP differed by 0.012 eV (2%) on average, and by at most 0.035 eV (9%). On 27 in Al, Nb and Ta it differed by 0.029 eV (4%) on average, and most for Fe, whose moments differed too: by 0.12 eV (14%) in Ta, and by 0.23 eV in Nb, where our DFT code found no binding. In 58 tests of r²SCAN, PBEsol and RPBE on small cells, these settings gave forces within 0.5% of those at 600 eV with the default cores.", "binding_energy_eV": {"PBEsol": 0.53, "r²SCAN": 0.57, "RPBE": 0.54}, "agreement": "All find attraction. They span 0.04 eV, or 7% of their mean size.", "by_place": {"about": "PBEsol's binding at each unlike place that it relaxed, on the relaxations' mesh, plus the finer meshes' change of the best place's binding. So the other rows can be 0.1 eV off.", "columns": ["x from the core's middle (Å)", "y", "the clean site's volume (% over the crystal's)", "nearest atoms", "binding (eV)"], "rows": [[0.0, 1.6, 3.3, "12 Mo at 2.64–3.21 Å", 0.53], [-1.3, 3.7, 0.8, "13 Mo at 2.67–3.28 Å", 0.36], [0.0, -3.0, 1.6, "12 Mo at 2.64–3.11 Å", 0.32], [0.0, 10.4, -0.2, "14 Mo at 2.69–3.19 Å", 0.14], [-12.9, -11.8, 0.1, "14 Mo at 2.74–3.11 Å", 0.07, "between the dislocations"]]}, "structures_in_PBEsol": {"about": "Of the main states. Atoms are given in Å from the guest, with z along the line, and at the core y normal to {110}. The crystal's nearest neighbours are 2.71 Å apart. A Löwdin charge depends on its basis, and suits only a comparison of the two places.", "clean_core": {"atoms_unlike_the_crystal's_by_common_neighbour_analysis_in_2.71_ang_of_line": {"other": 3}}, "at_the_core": {"ang_from_the_core's_middle": 1.6, "clean_site's_Voronoi_volume_percent_over_the_crystal's": 3.3, "nearest_atoms": "12 Mo at 2.64–3.21 Å", "ang_off_its_site": 0.04, "host_atoms_that_moved_over_0.3_bonds": 0, "Lowdin_charge_e": -0.85, "moment_added_to_the_cell_muB": 0.0, "atoms": ["Ga 0.00 0.00 0.00", "Mo 2.60 -0.05 0.40", "Mo -2.60 -0.05 -0.40", "Mo 1.30 -2.25 0.90", "Mo -0.04 -0.03 2.75", "Mo -1.30 -2.25 -0.91", "Mo 0.05 -0.03 -2.76", "Mo -1.31 2.18 1.08", "Mo 1.31 2.18 -1.09", "Mo 1.26 2.15 1.62", "Mo -1.25 2.15 -1.62", "Mo -1.32 -2.29 1.80", "Mo 1.32 -2.29 -1.81", "Mo -2.63 -0.06 2.32", "Mo 2.63 -0.06 -2.32", "Mo 2.59 -0.06 3.12", "Mo -2.59 -0.06 -3.12"]}, "in_the_perfect_crystal": {"nearest_atoms": "14 Mo at 2.74–3.10 Å", "ang_off_its_site": 0.0, "host_atoms_that_moved_over_0.3_bonds": 0, "Lowdin_charge_e": -0.84, "moment_added_to_the_cell_muB": 0.0, "atoms": ["Ga 0.00 0.00 0.00", "Mo -2.58 0.00 -0.92", "Mo -1.29 -2.23 0.92", "Mo 2.58 0.00 0.92", "Mo 0.00 0.00 -2.74", "Mo 0.00 0.00 2.74", "Mo 1.29 2.24 -0.92", "Mo 1.29 -2.24 -0.92", "Mo -1.29 2.24 0.92", "Mo 1.26 -2.18 1.79", "Mo -1.26 -2.18 -1.79", "Mo -1.26 2.19 -1.79", "Mo 1.26 2.19 1.79", "Mo 2.52 0.00 -1.79", "Mo -2.52 0.00 1.79"]}}, "run_times": ["PBEsol relaxation of the host alone in the dipole's cell, with a search for lower electronic states, in our DFT code (693 atoms): 229 s on one H100.", "a search of a defect's sites and shapes, with the learned potential PET-MAD, 2 runs (216 to 693 atoms): 47 to 90 s each on 16 vCPUs (AMD EPYC, Intel Xeon).", "PBEsol relaxation of the defect in the dipole's cell, with a search for lower electronic states, in our DFT code, 4 runs (693 atoms): 201 to 215 s each on one H200.", "PBEsol relaxation of the defect in the dipole's cell, with a search for lower electronic states, in our DFT code (693 atoms): 205 s on one H100.", "PBEsol single point of the host alone in the dipole's cell, on a finer mesh, in our DFT code (693 atoms): 78 s on one H200.", "PBEsol single point of the defect in the dipole's cell, on a finer mesh, in our DFT code (693 atoms): 85 s on one H200.", "r²SCAN single point of the defect in the dipole's cell, with a search for lower electronic states, in our DFT code (693 atoms): 357 s on one H200.", "r²SCAN single point of the host alone in the dipole's cell, with a search for lower electronic states, in our DFT code (693 atoms): 332 s on one H200.", "RPBE single point of the defect in the dipole's cell, with a search for lower electronic states, in our DFT code (693 atoms): 183 s on one H100.", "RPBE single point of the host alone in the dipole's cell, with a search for lower electronic states, in our DFT code (693 atoms): 180 s on one H200.", "PBEsol relaxation of the host alone in the perfect supercell, with a search for lower electronic states, in our DFT code (216 atoms): 694 s on 16 vCPUs (AMD EPYC).", "PBEsol relaxation of the defect in the perfect supercell, with a search for lower electronic states, in our DFT code (216 atoms): 1,275 s on 16 vCPUs (AMD EPYC).", "PBEsol single point of the host alone in the perfect supercell, on a finer mesh, in our DFT code (216 atoms): 24 s on one H100.", "PBEsol single point of the defect in the perfect supercell, on a finer mesh, in our DFT code (216 atoms): 26 s on one H200.", "r²SCAN single point of the defect in the perfect supercell, with a search for lower electronic states, in our DFT code (216 atoms): 1,811 s on 16 vCPUs (AMD EPYC).", "r²SCAN single point of the host alone in the perfect supercell, with a search for lower electronic states, in our DFT code (216 atoms): 1,395 s on 16 vCPUs (AMD EPYC).", "RPBE single point of the defect in the perfect supercell, with a search for lower electronic states, in our DFT code (216 atoms): 1,138 s on 16 vCPUs (AMD EPYC).", "RPBE single point of the host alone in the perfect supercell, with a search for lower electronic states, in our DFT code (216 atoms): 748 s on 16 vCPUs (AMD EPYC)."]}